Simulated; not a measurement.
{"series": "Mo in place of Ta at the dislocations of Ta", "what_changes": "the dislocation", "about": "These values are gathered from the members' own records, and the series may have further members that aren't given here. A pair of members is compared in the methods that have both. The methods disagree on it if two put it in opposite orders, each by more than any stated margin, and it's otherwise too close to tell if one is within that margin. Signs are counted likewise. A percentage is null where the mean size is within the margin. Agreement between methods doesn't show that they're right.", "quantities": [{"quantity": "the binding energy at the best place found, in eV (positive for attraction)", "methods_and_checks": ["Plane-wave PAW DFT, on periodic arrays of dislocations 1 to 4 nm apart. PBEsol relaxed the structures, or RPBE those of Fe, Co and Ni, and the other methods are single points. This kind of calculation narrowly missed its check against measurements. r²SCAN gave 9 of 13 bindings within a factor of 1.5 (median error 18%), while H in Al, N in Fe, O in Ta and Ag in Al were 36 to 70% too weak. Differences between like cases had 13 of 16 signs right, but a median error of 53%, where 50% was allowed. That covers only the hosts Al, Fe, Ni, Cu, Ag, Ta and W."], "members": [{"member": "1/2⟨111⟩ 71° mixed dislocation", "PBEsol": 0.12, "r²SCAN": 0.13, "RPBE": 0.14}, {"member": "1/2⟨111⟩ edge dislocation", "PBEsol": 0.11, "r²SCAN": 0.12, "RPBE": 0.12}, {"member": "1/2⟨111⟩ screw dislocation", "note": "Its record lists doubts.", "PBEsol": 0.0, "r²SCAN": 0.0, "RPBE": 0.0}, {"member": "⟨100⟩ edge dislocation", "PBEsol": 0.2, "r²SCAN": 0.17, "RPBE": 0.21}], "agreement": {"margin": 0.03, "all methods": {"on_each_member's_sign": {"agree": 3, "disagree": 0, "too_close_to_tell": 1}, "on_each_pair's_order": {"agree": 5, "disagree": 0, "too_close_to_tell": 1}}, "r²SCAN against PBEsol": {"on_each_member's_sign": {"agree": 3, "disagree": 0, "too_close_to_tell": 1}, "on_each_pair's_order": {"agree": 5, "disagree": 0, "too_close_to_tell": 1}, "mean_difference": -0.0025, "mean_absolute_difference_as_percent_of_the_mean_size": 11.6, "mean_absolute_difference_in_changes_between_members_as_percent_of_their_mean_size": 21.3}, "RPBE against PBEsol": {"on_each_member's_sign": {"agree": 3, "disagree": 0, "too_close_to_tell": 1}, "on_each_pair's_order": {"agree": 5, "disagree": 0, "too_close_to_tell": 1}, "mean_difference": 0.01, "mean_absolute_difference_as_percent_of_the_mean_size": 9.3, "mean_absolute_difference_in_changes_between_members_as_percent_of_their_mean_size": 9.8}}}]}